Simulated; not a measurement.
{"formula": "Cs2TiTeSe2", "space_group": "Cmcm", "property": "band gap", "method": {"name": "HSE06, without phonons or spin–orbit coupling, but for the values that name the coupling", "program": "dft", "known_error": "In our tests on 150 semiconductors to which it gave 1 to 4 eV, HSE06 missed the measured gap by 0.3 eV on average, and was up to about 1 eV too narrow in ionic ones."}, "notes": ["The change that spin–orbit coupling makes to the gap is from HSE06 made self-consistent with it.", "In our tests on 16 gaps under 4 eV, HSE06 with the coupling was 0.2 eV narrower than measured on average, and it can be 1 eV narrower in an ionic crystal.", "Coordinates of k are in the reciprocal axes of the conventional cell."], "values": {"band_gap_eV": 1.7, "gap_type": "direct", "valence_top_at": "zone-boundary point k = (1, 0, 0)", "conduction_bottom_at": "zone-boundary point k = (1, 0, 0)", "least_direct_gap_eV": 1.7, "band_gap_with_spin_orbit_eV": 1.65, "least_direct_gap_with_spin_orbit_eV": 1.65}, "structure": {"cell": {"a": 12.698, "b": 9.896, "c": 6.872}, "sites": [["Cs", "8g", 0.1602, 0.1774, 0.25], ["Ti", "4c", 0, 0.5709, 0.25], ["Te", "4c", 0, 0.8336, 0.25], ["Se", "8e", 0.3661, 0, 0]], "relaxed_in": "r²SCAN+rVV10", "starting_structure": "a guess, made by putting other elements into another crystal's structure, and relaxing or resizing it with learned potentials"}, "ground_state": {"method": "r²SCAN+rVV10", "program": "dft", "energy_above_hull_meV_per_atom": 0, "band_gap_eV": 1.14, "band_gap_with_spin_orbit_eV": 1.1, "magnetic_order": "none"}, "run_times": {"this_property": ["HSE06 single point with band energies (12 atoms, 36 k-points, bands at 3 k-points): 16 s on 16 vCPUs (AMD EPYC).", "HSE06 single point (12 atoms, 8 k-points): 7 s on 16 vCPUs (AMD EPYC).", "HSE06+SOC single point (12 atoms, 8 k-points): 38 s on 16 vCPUs (AMD EPYC).", "Together these used 16 vCPU-minutes."]}}